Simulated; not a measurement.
{"formula": "BaBeF4", "space_group": "Pnma", "property": "effective masses", "method": {"name": "r²SCAN without spin–orbit coupling or phonons, as the bare bands' conductivity masses, averaged over each edge's carriers at 300 K", "program": "The DFT code and BoltzTraP2 26.3.1", "known_error": "We have no test on bands as narrow as its holes', whose masses depend strongly on the functional, and whose real carriers often hop as small polarons, while in our tests the electrons' masses of 12 semiconductors were 8% off HSE06's."}, "notes": ["A carrier's mass is the harmonic mean over directions.", "The distance to the next band is the least at one k-point, among the states within 0.1 eV of the edge.", "Coordinates of k are in the reciprocal axes of the conventional cell.", "The remaining notes are on the crystal's structure and ground state.", "The gap of a halide in r²SCAN is typically 25 to 35% too narrow, by our tests."], "values": {"electron_mass_mₑ": 0.55, "electron_masses_by_direction_mₑ": {"along b": 0.47, "along a": 0.59, "along c": 0.61}, "electron_density_of_states_mass_mₑ": 0.54, "effective_density_of_conduction_states_at_300_K_per_cm3": 1e+19, "conduction_bottom_at": "Γ", "distance_to_the_next_conduction_band_eV": 0.69, "hole_mass_mₑ": 16, "hole_masses_by_direction_mₑ": {"along b": 8.7, "along c": 22, "along a": 40}, "hole_density_of_states_mass_mₑ": 20, "effective_density_of_valence_states_at_300_K_per_cm3": 2.2e+21, "valence_top_at": "near k = (0, 0, 0.33)", "distance_to_the_next_valence_band_eV": 0.0}, "structure": {"cell": {"a": 8.872, "b": 5.264, "c": 7.042}, "sites": [["Ba", "4c", 0.1873, 0.25, 0.1547], ["Be", "4c", 0.0543, 0.25, 0.6934], ["F", "4c", 0.1748, 0.25, 0.5366], ["F", "4c", 0.3896, 0.25, 0.8727], ["F", "8d", 0.08, 0.0123, 0.821]], "relaxed_in": "r²SCAN", "starting_structure": "a guess, made by putting other elements into another crystal's structure, and relaxing or resizing it with learned potentials"}, "ground_state": {"method": "r²SCAN", "program": "dft", "energy_above_hull_meV_per_atom": 0, "magnetic_order": "none"}, "notes_on_the_results": {"notes": ["The remaining notes are on the crystal's structure and ground state.", "The crystal's relaxation began in space group P2_1/c with 24 atoms in the primitive cell, and ended within 0.03 Å of the higher symmetry of space group Pnma."]}, "run_times": {"this_property": ["r²SCAN single point with band energies, 5 runs (24 atoms, 36 k-points): from 12 s (bands at 53 k-points) to 51 s (bands at 169 k-points) on 16 vCPUs, summing to 2.4 min.", "r²SCAN single point with band energies (24 atoms, 36 k-points, bands at 1 k-point): 19 s on 4 vCPUs (Intel Xeon).", "BoltzTraP2, band interpolation and Boltzmann transport (24 atoms, 16 bands, 480 irreducible k-points): 7 s on 4 vCPUs (AMD EPYC).", "Together these used 41 vCPU-minutes."]}}